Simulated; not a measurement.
{"material": "I4/mmm Pt₂Si(101) on P2₁/m V₂O₅(001)", "family": "metals on semiconductors and insulators", "design": {"substrate": "V2O5", "film": "Pt2Si", "fit": 1}, "method": "One abrupt interface between two stoichiometric slabs in vacuum, at 0 K, with the film strained to the substrate. Indices are on the axes of each space group's standard setting. Each crystal was relaxed beforehand in r²SCAN+rVV10 in VASP. The learned potential PET-MAD ranked its faces and endings, and with D3 chose the arrangement, and but for magnetic metals and some other magnets set the film's thinning and inner displacements and each slab's far face, which DFT holds as they are. r²SCAN+rVV10 in our DFT code (PAW, 480 eV, dipole correction) relaxed up to 6 Å on each side of the interface, and the same atoms of each slab alone, for up to three pairs of endings. The values are those of the pair with the highest work of separation less the cost of its two cuts, which is the potential's less what the bare slabs gain in DFT. Band edges are those of the unstrained bulk crystals in HSE06, plus any spin–orbit shift from r²SCAN in VASP, lined up by the atoms' potentials in each slab's middle, and followed to the interface along any field there.", "check_against_measurements": {"summary": "The barriers were compared with published measurements on 249 pairs, whatever face was measured and with a pair's two barriers related by its measured gap, and were 0.45 eV off for electrons and 0.53 for holes (root mean square), with the largest misses on wide gaps. Their differences between two substrates under one metal beat predicting none, though for electrons only narrowly without the gaps of over 5 eV, but those between two metals on one substrate didn't: they were 0.44 eV off against 0.38, though 70% of those measured at 0.2 eV or more had the right sign. The works were compared with those of 62 pairs, mostly from liquid drops on ceramics or glass and then raised by 28% (the median by which the solid metals' calculated surface energies exceed their liquids' measured surface tensions), and were 0.76 J/m² too high on average, most of all on nitrides, SiC and diamond, and their differences were worse than predicting none (1.04 against 0.54 J/m²). The dipole is unchecked. Where two metals' barriers were calculated to differ by 0.65 eV or more, the measured difference was typically a third of that, so a ranking of metals is the calculation's, and may not hold in real contacts. The 25 electron barriers that were calculated at 0.6 eV or less, with 1.5 eV or more for holes, were 0.5 eV too low on average. About a fifth of the library was added after this comparison: most of its magnets, ordered alloys and semimetals, every crystal of over 24 atoms, and those with Pr, Nd or a noble gas. Eleven electron barriers with those metals, seven of them Cr's, were then 0.77 eV off, or 0.43 without Cr on BN, which was 2.2 eV too low. Three more were stopped unfinished.", "properties": {"electron barrier": {"bar": "missed, with an error in a change of substrate of 0.63 eV, against a bar of 0.40 and 1.31 for predicting no change", "least_change_taken_as_resolved": "0.65 eV"}, "hole barrier": {"bar": "missed, with an error in a change of substrate of 0.80 eV, against a bar of 0.40 and 1.71 for predicting no change", "least_change_taken_as_resolved": "0.8 eV"}}, "failed": {"a barrier's change between two metals on one substrate": "an error of 0.44 eV, against a bar of 0.40 and 0.38 for predicting no change", "work of separation": "an error in a change of 1.04 J/m², against a bar of 0.45 and 0.54 for predicting no change"}}, "known_limit": "Against measurements of liquid metals on crystals with a gap, this method's works of separation did worse than predicting no change. They are those of ideal, clean faces, and can be many times the measured ones, above all on diamond, SiC and nitrides.", "warnings": ["Nothing tests how far the two crystals would react in time, or whether this interface could be grown. Other faces, endings or oxygen contents can give very different values."], "caution": "Some of these results are doubtful; see the notes after them.", "substrate": {"formula": "V2O5", "space_group": "P2_1/m", "lattice_lengths_A": [6.248, 3.549, 6.996], "face": "(001)", "cells_in_the_ending": 1, "outer_planes_before_relaxing": "O, VO at 1.5 Å, O₂ at 2.2 Å, V at 2.8 Å", "on_the_relaxed_bare_face": "each element's outermost atom lies at a depth of 0.0 Å for O and 1.5 Å for V", "hse06_gap_eV": 2.83, "r2scan_rvv10_gap_without_spin_orbit_coupling_eV": 1.75, "spin_orbit_coupling_included": false, "bare_ionisation_energy_eV": 9.77, "bare_electron_affinity_eV": 6.94}, "film": {"formula": "Pt2Si", "space_group": "I4/mmm", "lattice_lengths_A": [3.938, 3.938, 5.954], "face": "(101)", "cells_in_the_ending": 1, "outer_planes_before_relaxing": "Pt, Si at 0.8 Å, Pt at 1.6 Å", "on_the_relaxed_bare_face": "each element's outermost atom lies at a depth of 0.0 Å for Pt and 0.4 Å for Si", "note": "The lattice lengths are the unstrained crystal's, and the bare levels the strained film's.", "bare_work_function_eV": 5.2}, "fit": "3 cells of Pt₂Si(101) on 2 of V₂O₅(001), with [13-1] along [010], in 44.4 Å² and 120 atoms; the film is strained by +4.6% and +0.5% in the plane and −2.6% along its normal", "values": {"electron_barrier_eV": 0.33, "hole_barrier_eV": 2.5, "work_of_separation_J_per_m2": 0.77, "shortest_distance_across_A": 1.67, "interface_dipole_eV": -2.07}, "standard_errors": {"electron_barrier_eV": 0.2, "hole_barrier_eV": 0.2, "interface_dipole_eV": 0.2}, "definitions": {"electron_barrier_eV": "The substrate's conduction edge less the Fermi level.", "hole_barrier_eV": "The Fermi level less the substrate's valence edge.", "work_of_separation_J_per_m2": "The energy to part the interface into two relaxed slabs, with the film still strained.", "shortest_distance_across_A": "The shortest distance between an atom of the substrate and one of the film.", "interface_dipole_eV": "How far joining raises the film's levels against the substrate's, from where a common vacuum level puts them.", "standard_errors": "Rough allowances for tied endings, a field in a slab, charge in r²SCAN's bands or a semimetal's gap on the k-mesh. They aren't statistical, and leave out the method's own error."}, "search": ["the learned potential PET-MAD, with D3's dispersion, relaxed 32 placings, and has a work of separation of 0.89 J/m² for this one", "V₂O₅ ends, before relaxing and in one cell of its face, in O, VO at 1.5 Å, O₂ at 2.2 Å, V at 2.8 Å", "Pt₂Si ends, before relaxing and in one cell of its face, in Pt, Si at 0.8 Å, Pt at 1.6 Å"], "other_endings": [], "bonding": "shortest distance across 1.67 Å (Si–O, the film's atom first); contacts within 1.17 times their covalent radii and 0.7 Å of both atoms' shortest: Si–O 2.3 per nm² at 1.67 Å, Pt–O 2.3 per nm² at 2.13 Å", "structure": {"cell_A": [[-7.098, 0.0, 0.0], [-3.549, -6.248, 0.0], [0.0, 0.0, 48.0]], "symbols": "O O V O O V O O V O O V O O O O V O O V O O V O O V O O O O V O O V O O V O O V O O O O V O O V O O V O O V O O O O V O O V O O V O O V O O O O V O O V O O V O O V O O Pt Si Pt Pt Si Pt Pt Si Pt Pt Si Pt Pt Si Pt Pt Si Pt Pt Si Pt Pt Si Pt Pt Si Pt Pt Si Pt Pt Si Pt Pt Si Pt", "substrate_atoms": 84, "positions_from_the_learned_potential_A": [[-4.43, -4.37, 7.2], [-4.44, -0.36, 8.58], [-4.43, -4.76, 8.7], [-6.21, -4.74, 9.32], [-4.44, -2.87, 9.45], [-4.44, -1.34, 10.0], [-6.21, -1.04, 10.46], [-4.44, -5.43, 10.94], [-6.21, -5.11, 11.39], [-6.21, -3.58, 11.92], [-4.44, -1.72, 12.09], [-6.21, -1.68, 12.69], [-6.21, -6.1, 12.82], [-4.44, -4.3, 14.19], [-6.21, -2.1, 14.2], [-4.44, -0.3, 15.57], [-4.44, -4.69, 15.72], [-6.21, -4.69, 16.32], [-4.44, -2.82, 16.47], [-4.44, -1.27, 17.0], [-6.21, -0.96, 17.47], [-4.44, -5.4, 17.92], [-6.21, -5.09, 18.39], [-6.21, -3.54, 18.92], [-4.44, -1.67, 19.07], [-6.21, -1.67, 19.67], [-6.21, -6.06, 19.82], [-4.44, -4.26, 21.19], [-6.21, -2.06, 21.2], [-4.41, -0.23, 22.59], [-4.43, -4.61, 22.7], [-6.21, -4.61, 23.34], [-4.44, -2.75, 23.46], [-4.44, -1.21, 23.98], [-6.21, -0.92, 24.48], [-4.44, -5.28, 24.96], [-6.21, -4.93, 25.34], [-6.21, -3.44, 25.94], [-4.44, -1.57, 26.1], [-6.25, -1.49, 26.65], [-6.21, -5.97, 26.82], [-6.32, -1.93, 28.2], [-7.98, -4.37, 7.2], [-0.89, -0.36, 8.58], [-7.98, -4.76, 8.7], [-9.76, -4.74, 9.32], [-7.99, -2.87, 9.45], [-0.89, -1.34, 10.0], [-2.66, -1.04, 10.46], [-7.99, -5.43, 10.94], [-9.76, -5.11, 11.39], [-2.66, -3.58, 11.92], [-7.99, -1.72, 12.09], [-2.66, -1.68, 12.69], [-9.76, -6.1, 12.82], [-7.99, -4.3, 14.19], [-2.66, -2.1, 14.2], [-0.89, -0.3, 15.57], [-7.99, -4.69, 15.72], [-9.76, -4.69, 16.32], [-7.99, -2.82, 16.47], [-0.89, -1.27, 17.0], [-2.66, -0.96, 17.47], [-7.99, -5.4, 17.92], [-9.76, -5.09, 18.39], [-2.66, -3.54, 18.92], [-7.99, -1.67, 19.07], [-2.66, -1.67, 19.67], [-9.76, -6.06, 19.82], [-7.99, -4.26, 21.19], [-2.66, -2.06, 21.2], [-0.91, -0.23, 22.6], [-7.99, -4.61, 22.7], [-2.66, -4.63, 23.31], [-7.98, -2.75, 23.45], [-0.88, -1.22, 23.99], [-2.66, -0.94, 24.53], [-7.98, -5.29, 24.96], [-9.76, -4.96, 25.35], [-2.65, -3.44, 25.9], [-7.98, -1.56, 26.04], [-2.69, -1.46, 26.55], [-9.76, -5.95, 26.83], [-2.58, -2.02, 28.16], [-4.59, -2.07, 40.8], [-2.22, -2.07, 40.44], [-6.97, -6.24, 39.5], [-2.24, -2.09, 37.94], [-3.42, -0.02, 37.14], [-4.59, -2.11, 36.37], [-3.35, -0.15, 34.74], [-4.52, -2.24, 33.96], [-2.18, -2.24, 33.2], [-4.61, -2.26, 31.6], [-5.73, -4.34, 30.69], [-3.36, -0.19, 30.48], [-4.59, -6.23, 40.8], [-9.32, -6.23, 40.44], [-3.42, -4.15, 39.5], [-5.79, -0.0, 37.94], [-3.42, -4.18, 37.14], [-1.05, -0.03, 36.37], [-3.35, -4.31, 34.74], [-0.98, -0.17, 33.96], [-5.7, -0.15, 33.19], [-0.95, -0.24, 31.61], [-2.32, -2.23, 29.81], [-3.33, -4.29, 30.43], [-8.14, -4.15, 40.8], [-5.77, -4.15, 40.44], [-6.97, -2.07, 39.5], [-5.79, -4.17, 37.94], [-6.97, -2.1, 37.14], [-8.14, -4.19, 36.37], [-6.9, -2.23, 34.74], [-8.08, -4.29, 33.97], [-5.69, -4.34, 33.19], [-8.07, -4.25, 31.65], [-5.74, -0.17, 30.73], [-7.04, -2.31, 30.15]], "relaxed_positions_A": [[-4.43, -4.37, 7.2], [-4.44, -0.36, 8.58], [-4.43, -4.76, 8.7], [-6.21, -4.74, 9.32], [-4.44, -2.87, 9.45], [-4.44, -1.34, 10.0], [-6.21, -1.04, 10.46], [-4.44, -5.43, 10.94], [-6.21, -5.11, 11.39], [-6.21, -3.58, 11.92], [-4.44, -1.72, 12.09], [-6.21, -1.68, 12.69], [-6.21, -6.1, 12.82], [-4.44, -4.3, 14.19], [-6.21, -2.1, 14.2], [-4.44, -0.3, 15.57], [-4.44, -4.69, 15.72], [-6.21, -4.69, 16.32], [-4.44, -2.82, 16.47], [-4.44, -1.27, 17.0], [-6.21, -0.96, 17.47], [-4.44, -5.4, 17.92], [-6.21, -5.09, 18.39], [-6.21, -3.54, 18.92], [-4.44, -1.67, 19.07], [-6.21, -1.67, 19.67], [-6.21, -6.06, 19.82], [-4.44, -4.26, 21.19], [-6.21, -2.06, 21.2], [-4.4, -0.26, 22.6], [-4.43, -4.61, 22.71], [-6.2, -4.64, 23.33], [-4.42, -2.78, 23.46], [-4.44, -1.23, 23.98], [-6.2, -0.95, 24.49], [-4.43, -5.35, 24.95], [-6.2, -4.99, 25.34], [-6.2, -3.49, 25.95], [-4.43, -1.61, 26.09], [-6.21, -1.55, 26.64], [-6.2, -6.03, 26.83], [-6.29, -1.99, 28.2], [-7.98, -4.37, 7.2], [-0.89, -0.36, 8.58], [-7.98, -4.76, 8.7], [-9.76, -4.74, 9.32], [-7.99, -2.87, 9.45], [-0.89, -1.34, 10.0], [-2.66, -1.04, 10.46], [-7.99, -5.43, 10.94], [-9.76, -5.11, 11.39], [-2.66, -3.58, 11.92], [-7.99, -1.72, 12.09], [-2.66, -1.68, 12.69], [-9.76, -6.1, 12.82], [-7.99, -4.3, 14.19], [-2.66, -2.1, 14.2], [-0.89, -0.3, 15.57], [-7.99, -4.69, 15.72], [-9.76, -4.69, 16.32], [-7.99, -2.82, 16.47], [-0.89, -1.27, 17.0], [-2.66, -0.96, 17.47], [-7.99, -5.4, 17.92], [-9.76, -5.09, 18.39], [-2.66, -3.54, 18.92], [-7.99, -1.67, 19.07], [-2.66, -1.67, 19.67], [-9.76, -6.06, 19.82], [-7.99, -4.26, 21.19], [-2.66, -2.06, 21.2], [-0.9, -0.25, 22.6], [-7.98, -4.61, 22.71], [-2.65, -4.66, 23.31], [-7.98, -2.78, 23.45], [-0.87, -1.23, 23.99], [-2.66, -0.97, 24.54], [-7.97, -5.35, 24.95], [-9.75, -5.01, 25.36], [-2.65, -3.48, 25.91], [-7.97, -1.59, 26.04], [-2.65, -1.52, 26.56], [-9.75, -6.0, 26.82], [-2.56, -2.06, 28.18], [-4.61, -2.04, 40.82], [-2.24, -2.04, 40.46], [-6.98, -6.21, 39.52], [-2.26, -2.06, 37.96], [-3.43, 0.01, 37.16], [-4.61, -2.08, 36.4], [-3.36, -0.12, 34.76], [-4.53, -2.2, 33.99], [-2.2, -2.2, 33.22], [-4.64, -2.2, 31.64], [-5.77, -4.28, 30.77], [-3.38, -0.14, 30.48], [-4.61, -6.2, 40.82], [-9.33, -6.2, 40.46], [-3.44, -4.12, 39.52], [-5.81, 0.03, 37.96], [-3.43, -4.15, 37.16], [-1.06, 0.0, 36.4], [-3.36, -4.28, 34.76], [-1.01, -0.15, 33.99], [-5.72, -0.11, 33.23], [-0.99, -0.17, 31.66], [-2.33, -2.19, 29.83], [-3.37, -4.24, 30.44], [-8.16, -4.12, 40.82], [-5.78, -4.12, 40.46], [-6.98, -2.04, 39.52], [-5.81, -4.14, 37.96], [-6.98, -2.07, 37.16], [-8.16, -4.16, 36.4], [-6.91, -2.2, 34.76], [-8.1, -4.26, 34.0], [-5.72, -4.29, 33.23], [-8.1, -4.21, 31.67], [-5.77, -0.11, 30.78], [-7.06, -2.22, 30.17]], "largest_force_eV_per_A": 0.049}, "notes_on_the_results": {"warnings": ["The Fermi level has reached r²SCAN's own conduction band, whose carriers hold it back, so the barriers are less sure. The edges are read just behind the relaxed atoms."]}, "run_times": ["structure search with the learned potential PET-MAD and D3 (120 atoms): 340 s on 16 vCPUs (AMD EPYC).", "r²SCAN+rVV10 potentials and edges of a bulk crystal in our DFT code (14 atoms): 6 s on 16 vCPUs (AMD EPYC).", "HSE06 band edges of a bulk crystal in our DFT code (14 atoms): 11 s on 16 vCPUs (AMD EPYC).", "r²SCAN+rVV10 relaxation of a slab in our DFT code, 3 runs (36 to 120 atoms): 67 to 949 s each on 16 vCPUs (AMD EPYC, Intel Xeon).", "r²SCAN+rVV10 single point of a slab in our DFT code, 3 runs (36 to 120 atoms): 61 to 541 s each on 16 vCPUs (AMD EPYC, Intel Xeon)."]}